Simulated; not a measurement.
{"property": "migration barrier, by several methods", "host": "InP", "host_structure": "zinc-blende", "defect": "interstitial As", "charge": 1, "unpaired_electrons": 0, "definition": "The highest point of the lowest path that was found on which the guest can travel without end in at least one direction, counted from the defect's lowest form (a form is a relaxed local minimum), at a fixed charge and spin. As for diffusion in equilibrium, the path needn't pass through that form, though a guest that starts there has to get out of it first. The guest may take a host atom's site while that atom stays beside it (within 3.3 Å for the lowest form, unless the path has a lower one, and about 4.7 Å on the way, or 0.3 Å more in the larger cell). It leaves out the energy to form the defect, and any trapping at others. That path is r²SCAN's, for travel in all three dimensions. A rough first look in r²SCAN tried the charges +3, +1, 0 and −1. This one was taken as the lowest of those over part of the gap. It needn't be the stable one at a given Fermi level.", "in_every_method": "The structures are r²SCAN's, in fixed supercells on the host's r²SCAN lattice, and the other methods' values are at those. A method shares the doubts of those that it builds on. There is no zero-point, thermal or spin–orbit term, and the two functionals have no added dispersion term. The values are for supercells with no spin polarisation, and a state with opposite moments on two parts of the defect can be lower. A charged cell has a uniform background, and no correction, which would nearly cancel in a barrier.", "check_against_measurements": "The measured barriers were of guests and vacancies, mostly in silicon, all under 2.1 eV, and none of a halogen. RPA+ and CCSD(T) came no nearer than r²SCAN. The search can miss a lower form or path, which no later method would mend, and a measured barrier can include trapping or be along a harder direction.", "methods": [{"method": "r²SCAN", "program": "dft", "how": "Plane-wave PAW DFT, on the host's r²SCAN lattice, with the supercell fixed and all atoms free. Forms were relaxed from many starts and joined by climbing-image elastic bands, in r²SCAN at 420 eV, in 64 sites with 2×2×2 k-points. The search then went on from its low forms and hops in 216 sites with one mean-value k-point. In all it took 104 relaxations and 81 bands in r²SCAN. r²SCAN's barrier is from single points on the deciding structures, at 520 eV with 2×2×2 k-points. Those runs were made earlier, and aren't among the times below.", "known_error": "It missed 20 measured barriers in covalent semiconductors by 0.11 eV on average (at worst 0.75 too low).", "doubts": ["Some of these results are doubtful; see the notes after them."], "barrier_eV": 0.69, "notes_on_the_results": {"doubts": ["The lowest form's or the saddle's largest moves, in the smaller cell and then in HSE06, add up to over 0.8 Å, so HSE06's value is less sure. That was in the earlier runs, in which HSE06 also relaxed the structures."]}}, {"method": "HSE06", "program": "dft", "how": "r²SCAN's value, plus the change from r²SCAN to HSE06 in self-consistent single points, in 64 sites at 520 eV with 2×2×2 k-points.", "known_error": "It missed 20 measured barriers in covalent semiconductors by 0.14 eV on average (at worst 0.76 too low).", "barrier_eV": 0.73}, {"method": "RPA+ on r²SCAN's orbitals", "program": "dft", "how": "r²SCAN's value, plus the change from r²SCAN to exact exchange with random-phase correlation and a local short-range correction, evaluated once on r²SCAN's orbitals. That is for the whole cell of 64 sites at 500 eV, without the cores' correlation, at the one k-point (½, ½, 0).", "known_error": "It missed 19 measured barriers in covalent semiconductors by 0.11 eV on average (at worst 0.78 too low). Another k-point moved its change by up to 0.24 eV in a test with a small gap, and by 0.03 or less in four others.", "doubts": ["Some of these results are doubtful; see the notes after them."], "barrier_eV": 0.61, "each_run_with_its_scf": ["19.1 minutes on 32 vCPUs, with 20 GiB", "24.2 minutes on 32 vCPUs, with 20 GiB"], "notes_on_the_results": {"doubts": ["r²SCAN's gap at that k-point is only 0.41 eV in one structure, and the RPA is unsure at small gaps."]}}, {"method": "RPA+ on HSE06's orbitals", "program": "dft", "how": "HSE06's value, plus the change from HSE06 to exact exchange with random-phase correlation and a local short-range correction, evaluated once on HSE06's orbitals. That is for the whole cell of 64 sites at 500 eV, without the cores' correlation, at the one k-point (½, ½, 0).", "known_error": "It missed 20 measured barriers in covalent semiconductors by 0.11 eV on average (at worst 0.77 too low). Other k-points moved its change by up to 0.05 eV in five hops in Si and Ge.", "barrier_eV": 0.63, "each_run_with_its_scf": ["25.5 minutes on 32 vCPUs, with 28 GiB", "25.0 minutes on 32 vCPUs, with 27 GiB"]}, {"method": "CCSD(T) embedded in RPA+", "program": "dft", "how": "The value in RPA+ on HSE06's orbitals, plus the change when coupled cluster with singles, doubles and perturbative triples replaces it for 76 electrons on and around 1 As, 4 P and 3 In, in the same cell and at the same k-point. It keeps about 8 to 11 virtual natural orbitals for each occupied one, with an MP2 correction for more. The rest of the crystal stays in RPA+.", "known_error": "It missed 20 measured barriers in covalent semiconductors by 0.11 eV on average (at worst 0.73 too low). A larger region or more virtual orbitals moved it by up to 0.03 eV in five simple closed-shell hops.", "doubts": ["Some of these results are doubtful; see the notes after them."], "barrier_eV": 0.61, "each_run_with_its_scf_and_rpa": ["119.1 minutes on 60 vCPUs, with 54 GiB", "54.1 minutes on 60 vCPUs, with 54 GiB"], "notes_on_the_results": {"doubts": ["The region's orbitals weren't clearly set apart from the rest in both structures, so the two regions may not be alike."]}}], "warnings_in_those_runs": {"correlation_precision": "With these settings, the correlated method runs partly below double precision."}, "structures": {"about": "r²SCAN's places in the smaller cell, in Å, of the atoms near the change, at the minimum and then at the saddle, where like atoms are paired by nearness. The saddle needn't lie beside the minimum, so the arrows needn't show a single hop, and an atom's periodic image may be nearer to the guest than the place that is shown. A star marks CCSD(T)'s region.", "unit_cell_ang": [[5.907, 0.0, 0.0], [0.0, 5.907, 0.0], [0.0, 0.0, 5.907]], "supercell_ang": [[0.0, 0.0, 11.814], [11.814, 0.0, 0.0], [0.0, 11.814, 0.0]], "atoms": ["As* 0.00 0.00 0.00 → -0.53 -0.77 -0.25", "P* 0.86 2.16 0.42 → 0.74 1.01 -0.39", "In* 1.31 1.49 2.72 → 1.51 1.72 1.89", "P* 2.88 2.90 -0.07 → 3.04 3.02 0.26", "P* 2.99 -0.16 3.37 → 2.86 -0.03 3.16", "P* -0.31 3.10 3.65 → -0.13 2.99 3.27", "In* -1.50 -1.46 1.76 → -1.70 -1.64 1.91", "In* 1.54 -1.60 -1.38 → 1.58 -1.81 -1.59", "In -1.66 1.48 -1.43 → -1.74 1.60 -1.45", "In 1.40 4.52 -1.45 → 1.46 4.39 -1.24", "P -0.10 2.95 -2.82 → -0.05 2.97 -2.78"]}, "run_times": ["r²SCAN single point, in the DFT code, 2 runs (65 atoms): 25 to 26 s each on 16 vCPUs (AMD EPYC).", "HSE06 single point, in the DFT code, 2 runs (65 atoms): 156 to 226 s each on 16 vCPUs (AMD EPYC).", "RPA+ single point on r²SCAN's orbitals, in the DFT code, 2 runs (65 atoms): 1,145 to 1,456 s each on 32 vCPUs (AMD EPYC).", "RPA+ single point on HSE06's orbitals, in the DFT code, 2 runs (65 atoms): 1,503 to 1,533 s each on 32 vCPUs (AMD EPYC).", "CCSD(T) within RPA+ single point on HSE06's orbitals, in the DFT code, with no result, 2 runs (65 atoms): 2,508 to 2,757 s each on 32 vCPUs (AMD EPYC).", "CCSD(T) within RPA+ single point on HSE06's orbitals, in the DFT code, 2 runs (65 atoms): 3,248 to 7,145 s each on 60 vCPUs (AMD EPYC, Intel Xeon)."]}